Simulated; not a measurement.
{"formula": "Ti2V3Ru", "space_group": "R-3m", "property": "Bader charges", "method": {"name": "r²SCAN, with Bader's analysis of the density", "program": "our DFT code", "known_error": "In our tests on over 100 crystals, our DFT code's and VASP's mean charges of an element differed by 0.01 e in the median, and by about 0.3 e at most, in perchlorates, where our DFT code's match a calculation with all the electrons."}, "notes": ["A Bader charge is not an oxidation state: in a salt it's usually smaller, and in an alloy it also counts how the atoms share the space.", "Our own script averages the atoms' charges, and gives any maximum of the density on a bond between two like atoms of a non-metal or metalloid to those atoms.", "Electrons between the atoms, as in an electride, count as an atom's unless the density has a maximum there."], "values": {"mean_charges_e": {"Ti": 1.21, "V": -0.05, "Ru": -2.28}, "mean_basin_volumes_Å3": {"Ti": 11.4, "V": 14.2, "Ru": 23.1}}, "structure": {"cell": {"a": 5.034, "c": 12.107}, "sites": [["Ti", "6c", 0, 0, 0.3752], ["V", "9d", 0.5, 0, 0.5], ["Ru", "3a", 0, 0, 0]], "relaxed_in": "r²SCAN", "starting_structure": "a guess, made by putting other elements into a known structure and scaling its cell"}, "ground_state": {"method": "r²SCAN", "program": "our DFT code", "energy_above_hull_meV_per_atom": 32, "magnetic_order": "none"}, "run_times": {"this_property": ["Our DFT code, r²SCAN single point with Bader charges (6 atoms, 1,024 k-points): 41 s on 4 vCPUs (Intel Xeon)."]}}